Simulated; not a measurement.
{"property": "segregation of a dopant, solute or vacancy to a planar fault", "host": "SiC", "host_structure": "zinc-blende", "fault": "antiphase boundary on (1 1 0)", "guest": "Pb on a site of Si, neutral", "series": ["Guests on sites of Si at the antiphase boundary on (1 1 0) in zinc-blende SiC"], "definition": "A segregation energy is that of the cell with the guest at a site, less that with it at the reference, 8.5 Å from the fault's middle. A negative one means that the fault binds the guest. The two elements change places across the boundary, so that as built like atoms bond, as many of each. As the clean fault relaxed, its two sides moved 0.4 Å sideways from the ideal structure's. The record is for this charge alone, which needn't be the stable one.", "method": "r²SCAN, with plane waves and PAW, in a fixed periodic cell of 352 sites, in which the faults lie 17 Å apart and the guest 10.7 Å from its images. The learned potential PET-MAD, which knows no charge, relaxed 23 starts, with the guest or its neighbours pushed off each site. r²SCAN relaxed every atom, from each ideal site, shaken and without symmetry. The plane waves faded out smoothly about a cutoff of 390 eV, with Gaussian smearing of 0.01 eV, and energies are taken to zero width. The k-mesh was 2×2×1, shifted off Γ. The DFT code's search for lower electronic states ran on each final structure, and included magnetic ones. HSE06 and PBEsol repeated the main sites as single points on r²SCAN's structures, at 390 and 390 eV. The structures were scaled by 1.000 for PBEsol, which brings the pure host to that functional's own volume. There is no spin–orbit coupling, and no vibration or temperature. Neighbours are listed out to 2.30 Å, or to 1.22 times the nearest one's distance if that is more.", "known_errors": "No segregation energy has been checked against a measurement. Wider or longer cells moved ten guests' energies by 0.003 eV (3%) on average, and at most by 0.019. A search with about three times the starts, and harder shakes, changed one of 32 cases drawn at random by over 0.01 eV: an interstitial H, by 0.08. None of those guests had a lone pair.", "doubts": ["Some of these results are doubtful; see the notes after them."], "segregation_energy_on_the_site_nearest_the_fault's_middle_eV": {"r2SCAN": -0.282, "HSE06": -0.279, "PBEsol": -0.329}, "agreement": "The methods agree on the sign. They span 0.05, or 17% of their mean size.", "lowest_site_near_the_fault": {"height_ang": -2.32, "segregation_energy_eV": {"r2SCAN": -0.336, "HSE06": -0.315, "PBEsol": -0.312}}, "sites": [{"height_ang": -0.87, "segregation_energy_eV": {"r2SCAN": -0.282, "HSE06": -0.279, "PBEsol": -0.329}, "r2SCAN": {"without_the_guest": {"neighbours_ang": "1 C at 1.869, 2 C at 1.894, 1 Si at 2.290"}, "neighbours_ang": "1 C at 2.150, 2 C at 2.172, 1 Si at 2.417", "move_off_the_site_ang": 0.08, "gap_on_a_mesh_that_misses_the_band_edges_eV": 1.33}}, {"height_ang": -2.32, "segregation_energy_eV": {"r2SCAN": -0.336, "HSE06": -0.315, "PBEsol": -0.312}, "r2SCAN": {"without_the_guest": {"neighbours_ang": "2 C at 1.884, 1 C at 1.900, 1 C at 1.925"}, "neighbours_ang": "2 C at 2.164, 1 C at 2.174, 1 C at 2.208", "move_off_the_site_ang": 0.06, "gap_on_a_mesh_that_misses_the_band_edges_eV": 1.33}}, {"height_ang": -3.91, "segregation_energy_eV": {"r2SCAN": 0.23}, "r2SCAN": {"without_the_guest": {"neighbours_ang": "1 C at 1.866, 1 C at 1.881, 2 C at 1.886"}, "neighbours_ang": "4 C at 2.149", "move_off_the_site_ang": 0.01, "gap_on_a_mesh_that_misses_the_band_edges_eV": 1.34}}, {"height_ang": -5.43, "segregation_energy_eV": {"r2SCAN": -0.069}, "r2SCAN": {"without_the_guest": {"neighbours_ang": "2 C at 1.886, 1 C at 1.891, 1 C at 1.899"}, "neighbours_ang": "2 C at 2.151, 1 C at 2.159, 1 C at 2.165", "move_off_the_site_ang": 0.01, "gap_on_a_mesh_that_misses_the_band_edges_eV": 1.37}}, {"height_ang": -6.98, "segregation_energy_eV": {"r2SCAN": 0.115}, "r2SCAN": {"without_the_guest": {"neighbours_ang": "2 C at 1.882, 2 C at 1.887"}, "neighbours_ang": "4 C at 2.149", "move_off_the_site_ang": 0.0, "gap_on_a_mesh_that_misses_the_band_edges_eV": 1.37}}, {"height_ang": 8.52, "role": "the reference", "stands_at_eV": 0.0, "r2SCAN": {"without_the_guest": {"neighbours_ang": "4 C at 1.888"}, "neighbours_ang": "2 C at 2.150, 2 C at 2.156", "move_off_the_site_ang": 0.0, "gap_on_a_mesh_that_misses_the_band_edges_eV": 1.37}}], "relaxation_volume_at_the_reference_from_the_cell's_pressure_r2SCAN_ang3": 12.3, "clean_fault_r2SCAN": {"energy_mJ_per_m2": 2265, "expansion_along_the_normal_ang": 0.091, "volume_for_each_site_ang3": 10.39}, "perfect_crystal_r2SCAN": {"space_group": "F-43m (216)", "unstrained_cell_to_which_the_indices_refer": {"a_ang": 4.356, "b_ang": 4.356, "c_ang": 4.356, "alpha": 90.0, "beta": 90.0, "gamma": 90.0}, "bulk_modulus_at_fixed_shape_and_sites_GPa": 227, "unstrained_gap_eV": 1.72}, "structures_r2SCAN": {"about": "The atoms are those nearest the guest, in Å from it, with z along the fault's normal.", "cell_ang": [[6.161, -8.713, 0.0], [6.161, 8.713, 0.0], [0.0, 0.0, 34.066]], "at_a_height_of_-0.87_ang": ["Pb 0.000 0.000 0.000", "C 0.000 -1.178 -1.798", "C -1.725 1.316 0.103", "C 1.725 1.316 0.103", "Si 0.000 -1.547 1.857", "C -1.563 1.892 1.601", "C 1.564 1.892 1.601", "Si -1.554 -2.137 -1.553", "Si 1.554 -2.137 -1.553", "Si 3.121 0.088 -0.047", "Si -3.122 0.088 -0.047", "Si 0.000 0.060 -3.143", "Si -1.565 2.294 -1.505", "Si 1.566 2.294 -1.505", "C 0.000 -0.338 3.266", "C -1.560 -2.547 1.590", "C 1.559 -2.547 1.590", "Si 0.000 2.961 1.711"], "at_the_reference": ["Pb 0.000 0.000 0.000", "C 1.751 -1.249 0.000", "C -1.751 -1.249 0.000", "C 0.000 1.231 -1.770", "C 0.000 1.231 1.770", "Si 3.134 -0.020 0.000", "Si -3.134 -0.020 0.000", "Si 1.560 2.212 -1.584", "Si 1.560 2.212 1.584", "Si -1.560 2.212 -1.584", "Si -1.560 2.212 1.584", "Si 1.577 -2.225 -1.563", "Si 1.577 -2.225 1.562", "Si -1.577 -2.225 -1.563", "Si -1.577 -2.225 1.562", "Si 0.000 0.003 -3.161", "Si 0.000 0.003 3.161"]}, "notes_on_the_results": {"doubts": ["The two farthest sites differ by 0.115 eV, or 34% of the largest energy near the fault, so the reference is that uncertain."]}, "run_times": ["r²SCAN relaxation of the perfect crystal, in the DFT code (2 atoms): 8 s on 8 vCPUs (AMD EPYC).", "a search of a boundary's structures on the learned potential PET-MAD (44 atoms): 53 s on 16 vCPUs (Intel Xeon).", "r²SCAN relaxation of a fault, with single points of it and of the perfect crystal, in the DFT code (44 atoms): 201 s on 16 vCPUs (AMD EPYC).", "a search of a guest's sites and forms on the learned potential PET-MAD (352 atoms): 259 s on 16 vCPUs (AMD EPYC).", "r²SCAN runs of the wide cell without a guest, in the DFT code, 2 runs (352 atoms): 24 to 88 s each on 16 vCPUs (AMD EPYC).", "r²SCAN relaxation and single point of a guest at one site, in the DFT code, 6 runs (352 atoms): 335 to 365 s each on 16 vCPUs (AMD EPYC).", "HSE06 single points on r²SCAN's structures, in the DFT code (352 atoms): 50 s on one H200.", "PBEsol search for the perfect crystal's volume, in the DFT code (2 atoms): 3 s on 8 vCPUs (AMD EPYC).", "PBEsol single points on r²SCAN's structures, in the DFT code, 3 runs (352 atoms): 237 to 301 s each on 16 vCPUs (AMD EPYC)."]}